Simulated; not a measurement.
{"material": "P6₃/mmc Tm(0001) on Pbca PdSe₂(001)", "family": "metals on semiconductors and insulators", "design": {"substrate": "PdSe2", "film": "Tm", "fit": 1}, "method": "One abrupt interface between two stoichiometric slabs in vacuum, at 0 K, with the film strained to the substrate. Indices are on the axes of each space group's standard setting. Each crystal was relaxed beforehand in r²SCAN+rVV10 in VASP. The learned potential PET-MAD ranked its faces and endings, and with D3 chose the arrangement, and but for magnetic metals and some other magnets set the film's thinning and inner displacements and each slab's far face, which DFT holds as they are. r²SCAN+rVV10 in our DFT code (PAW, 480 eV, dipole correction) relaxed up to 6 Å on each side of the interface, and the same atoms of each slab alone, for up to three pairs of endings. The values are those of the pair with the highest work of separation less the cost of its two cuts, which is the potential's less what the bare slabs gain in DFT. Band edges are those of the unstrained bulk crystals in HSE06, plus any spin–orbit shift, lined up by the atoms' potentials in each slab's middle, and followed to the interface along any field there. The spin–orbit shifts of PdSe₂ are HSE06's own, on that build. They're how far the whole zone's edges move, against the mean potential, when the coupling is turned on.", "check_against_measurements": {"summary": "The barriers were compared with published measurements on 249 pairs, whatever face was measured and with a pair's two barriers related by its measured gap, and were 0.45 eV off for electrons and 0.53 for holes (root mean square), with the largest misses on wide gaps. Their differences between two substrates under one metal beat predicting none, though for electrons only narrowly without the gaps of over 5 eV, but those between two metals on one substrate didn't: they were 0.44 eV off against 0.38, though 70% of those measured at 0.2 eV or more had the right sign. The works were compared with those of 62 pairs, mostly from liquid drops on ceramics or glass and then raised by 28% (the median by which the solid metals' calculated surface energies exceed their liquids' measured surface tensions), and were 0.76 J/m² too high on average, most of all on nitrides, SiC and diamond, and their differences were worse than predicting none (1.04 against 0.54 J/m²). The dipole is unchecked. Where two metals' barriers were calculated to differ by 0.65 eV or more, the measured difference was typically a third of that, so a ranking of metals is the calculation's, and may not hold in real contacts. The 25 electron barriers that were calculated at 0.6 eV or less, with 1.5 eV or more for holes, were 0.5 eV too low on average. About a fifth of the library was added after this comparison: most of its magnets, ordered alloys and semimetals, every crystal of over 24 atoms, and those with Pr, Nd or a noble gas. Eleven electron barriers with those metals, seven of them Cr's, were then 0.77 eV off, or 0.43 without Cr on BN, which was 2.2 eV too low. Three more were stopped unfinished.", "properties": {"electron barrier": {"bar": "missed, with an error in a change of substrate of 0.63 eV, against a bar of 0.40 and 1.31 for predicting no change", "least_change_taken_as_resolved": "0.65 eV"}, "hole barrier": {"bar": "missed, with an error in a change of substrate of 0.80 eV, against a bar of 0.40 and 1.71 for predicting no change", "least_change_taken_as_resolved": "0.8 eV"}}, "failed": {"a barrier's change between two metals on one substrate": "an error of 0.44 eV, against a bar of 0.40 and 0.38 for predicting no change", "work of separation": "an error in a change of 1.04 J/m², against a bar of 0.45 and 0.54 for predicting no change"}}, "known_limit": "Against measurements of liquid metals on crystals with a gap, this method's works of separation did worse than predicting no change. They are those of ideal, clean faces, and can be many times the measured ones, above all on diamond, SiC and nitrides. Where our DFT code holds a lanthanide's 4f shell in the core, it uses pslibrary's PAW files with an added f projector. That projector was set by agreement with VASP, so a repeat in VASP isn't wholly independent.", "warnings": ["The 4f electrons of Tm are held in the core, as for a trivalent atom, by pslibrary's PAW files with an added f projector that was set by agreement with VASP.", "Nothing tests how far the two crystals would react in time, or whether this interface could be grown. Other faces, endings or oxygen contents can give very different values."], "caution": "Some of these results are doubtful; see the notes after them.", "substrate": {"formula": "PdSe2", "space_group": "Pbca", "lattice_lengths_A": [5.777, 5.901, 7.745], "face": "(001)", "cells_in_the_ending": 1, "outer_planes_before_relaxing": "Se₂, Pd₂ at 0.7 Å, Se₂ at 1.4 Å", "on_the_relaxed_bare_face": "each element's outermost atom lies at a depth of 0.0 Å for Se and 0.8 Å for Pd", "hse06_gap_eV": 0.6, "r2scan_rvv10_gap_without_spin_orbit_coupling_eV": 0.07, "spin_orbit_coupling_included": true, "bare_ionisation_energy_eV": 5.09, "bare_electron_affinity_eV": 4.49}, "film": {"formula": "Tm", "space_group": "P6_3/mmc", "lattice_lengths_A": [3.548, 3.548, 5.491], "face": "(0001)", "cells_in_the_ending": 1, "outer_planes_before_relaxing": "Tm, Tm at 2.7 Å", "note": "The lattice lengths are the unstrained crystal's, and the bare levels the strained film's.", "bare_work_function_eV": 3.58}, "fit": "10 cells of Tm(0001) on 3 of PdSe₂(001), with [1-100] along [010], in 102.3 Å² and 158 atoms; the film is strained by −2.3% and −4.0% in the plane and +2.8% along its normal", "values": {"electron_barrier_eV": 0.1, "hole_barrier_eV": 0.5, "work_of_separation_J_per_m2": null, "shortest_distance_across_A": 2.64, "interface_dipole_eV": -1.01}, "standard_errors": {"electron_barrier_eV": 0.2, "hole_barrier_eV": 0.2, "interface_dipole_eV": 0.2}, "definitions": {"electron_barrier_eV": "The substrate's conduction edge less the Fermi level.", "hole_barrier_eV": "The Fermi level less the substrate's valence edge.", "work_of_separation_J_per_m2": "The energy to part the interface into two relaxed slabs, with the film still strained.", "shortest_distance_across_A": "The shortest distance between an atom of the substrate and one of the film.", "interface_dipole_eV": "How far joining raises the film's levels against the substrate's, from where a common vacuum level puts them.", "standard_errors": "Rough allowances for tied endings, a field in a slab, charge in r²SCAN's bands or a semimetal's gap on the k-mesh. They aren't statistical, and leave out the method's own error."}, "search": ["PdSe₂ ends, before relaxing and in one cell of its face, in Se₂, Pd₂ at 0.7 Å, Se₂ at 1.4 Å", "Tm ends, before relaxing and in one cell of its face, in Tm, Tm at 2.7 Å", "the potential has no spin, and was given Y in place of Tm"], "other_endings": [], "bonding": "shortest distance across 2.64 Å (Tm–Se, the film's atom first); contacts within 1.17 times their covalent radii and 0.7 Å of both atoms' shortest: Tm–Se 55.7 per nm² at 2.64–3.45 Å, Tm–Pd 26.4 per nm² at 2.66–3.35 Å", "structure": {"cell_A": [[0.0, 5.901, 0.0], [-17.33, 0.0, 0.0], [0.0, 0.0, 50.4]], "symbols": "Se Se Pd Pd Se Se Se Se Pd Pd Se Se Se Se Pd Pd Se Se Se Se Pd Pd Se Se Se Se Pd Pd Se Se Se Se Pd Pd Se Se Se Se Pd Pd Se Se Se Se Pd Pd Se Se Se Se Pd Pd Se Se Se Se Pd Pd Se Se Se Se Pd Pd Se Se Se Se Pd Pd Se Se Se Se Pd Pd Se Se Se Se Pd Pd Se Se Se Se Pd Pd Se Se Se Se Pd Pd Se Se Se Se Pd Pd Se Se Se Se Pd Pd Se Se Tm Tm Tm Tm Tm Tm Tm Tm Tm Tm Tm Tm Tm Tm Tm Tm Tm Tm Tm Tm Tm Tm Tm Tm Tm Tm Tm Tm Tm Tm Tm Tm Tm Tm Tm Tm Tm Tm Tm Tm Tm Tm Tm Tm Tm Tm Tm Tm Tm Tm", "substrate_atoms": 108, "positions_from_the_learned_potential_A": [[-6.41, 5.23, 7.6], [-8.03, 2.28, 7.6], [-8.64, 0.04, 8.39], [-11.58, 2.99, 8.39], [-10.91, 0.72, 9.04], [-9.3, 3.67, 9.04], [-8.02, 0.69, 11.41], [-6.42, 3.64, 11.41], [-11.55, 0.0, 12.12], [-8.67, 2.95, 12.12], [-9.31, 5.2, 12.84], [-10.91, 2.25, 12.84], [-6.42, 5.2, 15.27], [-8.02, 2.25, 15.27], [-8.67, 0.0, 15.99], [-11.55, 2.95, 15.99], [-10.91, 0.7, 16.71], [-9.31, 3.65, 16.71], [-8.02, 0.7, 19.14], [-6.42, 3.65, 19.14], [-11.55, 0.0, 19.86], [-8.67, 2.95, 19.86], [-9.31, 5.2, 20.58], [-10.91, 2.25, 20.58], [-6.42, 5.2, 23.01], [-8.02, 2.25, 23.01], [-8.67, 0.0, 23.73], [-11.55, 2.95, 23.73], [-10.91, 0.69, 24.48], [-9.3, 3.64, 24.48], [-6.6, 0.48, 27.28], [-6.08, 3.57, 27.31], [-11.82, 5.24, 28.36], [-7.6, 2.31, 28.78], [-9.81, 3.81, 28.95], [-9.75, 0.84, 29.01], [-0.63, 5.23, 7.6], [-2.25, 2.28, 7.6], [-2.86, 0.04, 8.39], [-5.8, 2.99, 8.39], [-5.13, 0.72, 9.04], [-3.52, 3.67, 9.04], [-2.25, 0.69, 11.41], [-0.64, 3.64, 11.41], [-5.78, 0.0, 12.12], [-2.89, 2.95, 12.12], [-3.53, 5.2, 12.84], [-5.13, 2.25, 12.84], [-0.65, 5.2, 15.27], [-2.24, 2.25, 15.27], [-2.89, 0.0, 15.99], [-5.78, 2.95, 15.99], [-5.13, 0.7, 16.71], [-3.53, 3.65, 16.71], [-2.24, 0.7, 19.14], [-0.65, 3.65, 19.14], [-5.78, 0.0, 19.86], [-2.89, 2.95, 19.86], [-3.53, 5.2, 20.58], [-5.13, 2.25, 20.58], [-0.65, 5.2, 23.01], [-2.24, 2.25, 23.01], [-2.89, 0.0, 23.73], [-5.78, 2.95, 23.73], [-5.14, 0.7, 24.39], [-3.55, 3.62, 24.44], [-2.46, 0.35, 26.36], [-0.45, 3.29, 26.29], [-4.67, 5.27, 28.33], [-2.25, 2.4, 27.63], [-2.41, 4.39, 29.21], [-3.91, 1.51, 29.22], [-12.19, 5.23, 7.6], [-13.8, 2.28, 7.6], [-14.41, 0.04, 8.39], [-0.02, 2.99, 8.39], [-16.69, 0.72, 9.04], [-15.08, 3.67, 9.04], [-13.8, 0.69, 11.41], [-12.2, 3.64, 11.41], [0.0, 0.0, 12.12], [-14.44, 2.95, 12.12], [-15.09, 5.2, 12.84], [-16.68, 2.25, 12.84], [-12.2, 5.2, 15.27], [-13.8, 2.25, 15.27], [-14.44, 0.0, 15.99], [0.0, 2.95, 15.99], [-16.68, 0.7, 16.71], [-15.09, 3.65, 16.71], [-13.8, 0.7, 19.14], [-12.2, 3.65, 19.14], [0.0, 0.0, 19.86], [-14.44, 2.95, 19.86], [-15.09, 5.2, 20.58], [-16.68, 2.25, 20.58], [-12.2, 5.2, 23.01], [-13.8, 2.25, 23.01], [-14.44, 0.0, 23.73], [0.0, 2.95, 23.73], [-16.66, 0.67, 24.44], [-15.07, 3.65, 24.42], [-13.79, 0.46, 27.37], [-12.96, 3.44, 27.02], [-0.5, 5.35, 27.51], [-14.87, 2.38, 28.38], [-16.18, 4.32, 29.04], [-17.26, 1.33, 29.21], [-3.83, 5.61, 42.8], [-2.1, 0.67, 39.94], [-3.83, 5.61, 36.96], [-2.11, 0.56, 34.05], [-3.9, 5.47, 31.3], [-7.3, 5.61, 42.8], [-5.56, 0.67, 39.94], [-7.3, 5.61, 36.96], [-5.66, 0.7, 33.97], [-7.47, 5.23, 29.58], [-5.56, 2.66, 42.8], [-3.83, 3.62, 39.94], [-5.56, 2.66, 36.96], [-3.82, 3.48, 34.02], [-5.71, 2.58, 30.91], [-10.76, 5.61, 42.8], [-9.03, 0.67, 39.94], [-10.76, 5.61, 36.96], [-9.06, 0.57, 34.1], [-10.83, 5.23, 31.26], [-9.03, 2.66, 42.8], [-7.3, 3.62, 39.94], [-9.03, 2.66, 36.96], [-7.27, 3.69, 33.93], [-9.09, 2.34, 31.38], [-14.23, 5.61, 42.8], [-12.5, 0.67, 39.94], [-14.23, 5.61, 36.96], [-12.59, 0.97, 33.51], [-14.11, 5.56, 30.09], [-12.5, 2.66, 42.8], [-10.76, 3.62, 39.94], [-12.5, 2.66, 36.96], [-10.76, 3.6, 34.22], [-12.11, 2.28, 29.28], [-0.36, 5.61, 42.8], [-15.96, 0.67, 39.94], [-0.36, 5.61, 36.96], [-15.94, 0.64, 34.08], [-0.31, 5.35, 31.24], [-15.96, 2.66, 42.8], [-14.23, 3.62, 39.94], [-15.96, 2.66, 36.96], [-14.11, 3.86, 33.9], [-15.66, 2.51, 31.25], [-2.1, 2.66, 42.8], [-0.37, 3.62, 39.94], [-2.1, 2.66, 36.96], [-0.32, 3.5, 34.06], [-1.91, 2.37, 31.03]], "relaxed_positions_A": [[-6.41, 5.23, 7.6], [-8.03, 2.28, 7.6], [-8.64, 0.04, 8.39], [-11.58, 2.99, 8.39], [-10.91, 0.72, 9.04], [-9.3, 3.67, 9.04], [-8.02, 0.69, 11.41], [-6.42, 3.64, 11.41], [-11.55, 0.0, 12.12], [-8.67, 2.95, 12.12], [-9.31, 5.2, 12.84], [-10.91, 2.25, 12.84], [-6.42, 5.2, 15.27], [-8.02, 2.25, 15.27], [-8.67, 0.0, 15.99], [-11.55, 2.95, 15.99], [-10.91, 0.7, 16.71], [-9.31, 3.65, 16.71], [-8.02, 0.7, 19.14], [-6.42, 3.65, 19.14], [-11.55, 0.0, 19.86], [-8.67, 2.95, 19.86], [-9.31, 5.2, 20.58], [-10.91, 2.25, 20.58], [-6.42, 5.2, 23.01], [-8.02, 2.25, 23.01], [-8.67, 0.0, 23.73], [-11.55, 2.95, 23.73], [-10.91, 0.74, 24.47], [-9.3, 3.66, 24.43], [-7.76, 1.3, 26.4], [-6.67, 4.92, 28.91], [-14.51, 5.89, 31.79], [-8.02, 2.87, 28.31], [-12.01, 3.09, 31.65], [-9.44, 1.34, 30.04], [-0.63, 5.23, 7.6], [-2.25, 2.28, 7.6], [-2.86, 0.04, 8.39], [-5.8, 2.99, 8.39], [-5.13, 0.72, 9.04], [-3.52, 3.67, 9.04], [-2.25, 0.69, 11.41], [-0.64, 3.64, 11.41], [-5.78, 0.0, 12.12], [-2.89, 2.95, 12.12], [-3.53, 5.2, 12.84], [-5.13, 2.25, 12.84], [-0.65, 5.2, 15.27], [-2.24, 2.25, 15.27], [-2.89, 0.0, 15.99], [-5.78, 2.95, 15.99], [-5.13, 0.7, 16.71], [-3.53, 3.65, 16.71], [-2.24, 0.7, 19.14], [-0.65, 3.65, 19.14], [-5.78, 0.0, 19.86], [-2.89, 2.95, 19.86], [-3.53, 5.2, 20.58], [-5.13, 2.25, 20.58], [-0.65, 5.2, 23.01], [-2.24, 2.25, 23.01], [-2.89, 0.0, 23.73], [-5.78, 2.95, 23.73], [-5.07, 0.67, 24.51], [-3.55, 3.66, 24.55], [-2.39, 0.07, 27.2], [-0.58, 3.24, 26.6], [-6.18, 5.29, 31.56], [-3.37, 3.61, 27.25], [-2.09, 5.21, 31.42], [-4.07, 2.3, 29.37], [-12.19, 5.23, 7.6], [-13.8, 2.28, 7.6], [-14.41, 0.04, 8.39], [-0.02, 2.99, 8.39], [-16.69, 0.72, 9.04], [-15.08, 3.67, 9.04], [-13.8, 0.69, 11.41], [-12.2, 3.64, 11.41], [0.0, 0.0, 12.12], [-14.44, 2.95, 12.12], [-15.09, 5.2, 12.84], [-16.68, 2.25, 12.84], [-12.2, 5.2, 15.27], [-13.8, 2.25, 15.27], [-14.44, 0.0, 15.99], [0.0, 2.95, 15.99], [-16.68, 0.7, 16.71], [-15.09, 3.65, 16.71], [-13.8, 0.7, 19.14], [-12.2, 3.65, 19.14], [0.0, 0.0, 19.86], [-14.44, 2.95, 19.86], [-15.09, 5.2, 20.58], [-16.68, 2.25, 20.58], [-12.2, 5.2, 23.01], [-13.8, 2.25, 23.01], [-14.44, 0.0, 23.73], [0.0, 2.95, 23.73], [-16.54, 0.79, 24.62], [-15.09, 3.64, 24.5], [-13.04, 1.52, 28.2], [-10.2, 4.4, 27.52], [-0.03, 5.45, 27.77], [-11.76, 3.65, 29.28], [-15.11, 4.41, 28.39], [-17.34, 2.4, 31.17], [-3.9, 6.17, 42.19], [-2.17, 1.23, 39.33], [-3.9, 6.17, 36.35], [-2.15, 1.25, 33.46], [-4.01, 5.2, 29.42], [-7.36, 6.17, 42.19], [-5.63, 1.23, 39.33], [-7.36, 6.17, 36.35], [-5.7, 1.19, 33.65], [-7.09, 4.5, 26.05], [-5.63, 3.22, 42.19], [-3.9, 4.18, 39.33], [-5.63, 3.22, 36.35], [-4.05, 4.26, 33.28], [-6.56, 1.98, 30.41], [-10.83, 6.17, 42.19], [-9.1, 1.23, 39.33], [-10.83, 6.17, 36.35], [-9.14, 1.27, 32.94], [-12.13, 6.07, 30.44], [-9.1, 3.22, 42.19], [-7.36, 4.18, 39.33], [-9.1, 3.22, 36.35], [-7.41, 4.11, 33.6], [-9.1, 4.44, 30.39], [-14.3, 6.17, 42.19], [-12.56, 1.23, 39.33], [-14.3, 6.17, 36.35], [-12.6, 1.24, 33.65], [-15.61, 7.72, 26.99], [-12.56, 3.22, 42.19], [-10.83, 4.18, 39.33], [-12.56, 3.22, 36.35], [-10.72, 4.38, 33.68], [-10.35, 1.35, 27.31], [-0.43, 6.17, 42.19], [-16.03, 1.23, 39.33], [-0.43, 6.17, 36.35], [-16.04, 1.22, 33.62], [0.5, 5.45, 30.38], [-16.03, 3.22, 42.19], [-14.3, 4.18, 39.33], [-16.03, 3.22, 36.35], [-14.19, 4.09, 33.72], [-14.55, 2.75, 30.55], [-2.17, 3.22, 42.19], [-0.43, 4.18, 39.33], [-2.16, 3.22, 36.35], [-0.33, 4.21, 33.56], [-1.44, 2.01, 28.77]], "largest_force_eV_per_A": 0.152}, "notes_on_the_results": {"warnings": ["The Fermi level has reached r²SCAN's own conduction band, whose carriers hold it back, so the barriers are less sure. The edges are read just behind the relaxed atoms.", "The joined cell has rearranged, moving an atom of Pd in PdSe₂ by 5.1 Å and an atom of Tm in Tm by 5.0 Å, and another search could end elsewhere.", "The crystals have begun to react or mix, and the values include that. These atoms have lost at least half of their shortest bonds to their own crystal, and are bonded to the other: 2 Pd of PdSe₂ (from Se to Tm), 5 Se of PdSe₂ (from Pd to Tm), 2 Se of PdSe₂ (from Se to Tm) and 3 Tm of Tm (from Tm to Se).", "In the joined cell, through much of the slab of Tm, some distances between neighbours have changed by about 0.5 Å beyond any strain, so it may no longer have the structure that is named.", "Relaxation hadn't settled in the joined cell (0.15 eV/Å).", "The comparison with measurements had no search of the whole zone, and took every spin–orbit shift from r²SCAN, so it doesn't test how the edges of PdSe₂ are found here."], "why_null": "Values of work_of_separation_J_per_m2 that aren't known to be sound are left out."}, "run_times": ["structure search with the learned potential PET-MAD and D3 (158 atoms): 371 s on 16 vCPUs (AMD EPYC).", "r²SCAN+rVV10 potentials and edges of a bulk crystal in our DFT code (12 atoms): 7 s on 16 vCPUs (AMD EPYC).", "HSE06 band edges of a bulk crystal in our DFT code (12 atoms): 19 s on 16 vCPUs (AMD EPYC).", "r²SCAN+rVV10 relaxation of a slab in our DFT code, 5 runs (50 to 158 atoms): 90 to 4,191 s each on 16 vCPUs (AMD EPYC).", "r²SCAN+rVV10 single point of a slab in our DFT code, 3 runs (50 to 158 atoms): 31 to 687 s each on 16 vCPUs (AMD EPYC, Intel Xeon).", "HSE06 band edges of PdSe₂, at listed points and over the zone, in our DFT code (12 atoms): 21 s on 16 vCPUs (AMD EPYC).", "HSE06 band edges of PdSe₂ over the zone, without and with spin–orbit coupling, each started from r²SCAN, in our DFT code (12 atoms): 339 s on 16 vCPUs (Intel Xeon)."]}